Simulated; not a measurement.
{"material": "F-43m GaP(110) on Pn-3m Cu₂O(110)", "family": "junctions of semiconductors and insulators", "design": {"substrate": "Cu2O", "film": "GaP", "fit": 1}, "method": "One abrupt interface between two stoichiometric slabs in vacuum, at 0 K, with the film strained to the substrate. Indices are on the axes of each space group's standard setting. Each crystal was relaxed beforehand in r²SCAN+rVV10 in VASP. The learned potential PET-MAD ranked its faces and endings, and with D3 chose the arrangement, and but for magnetic metals and some other magnets set the film's thinning and inner displacements and each slab's far face, which DFT holds as they are. r²SCAN+rVV10 in our DFT code (PAW, 480 eV, dipole correction) relaxed up to 6 Å on each side of the interface, and the same atoms of each slab alone, for up to three pairs of endings. The values are those of the pair with the highest work of separation less the cost of its two cuts, which is the potential's less what the bare slabs gain in DFT. Band edges are those of the unstrained bulk crystals in HSE06, plus any spin–orbit shift from r²SCAN in VASP, lined up by the atoms' potentials in each slab's middle, and followed to the interface along any field there.", "check_against_measurements": {"summary": "The valence offsets were compared with published measurements on 103 pairs, whatever face was measured, and the conduction offsets on 40, many of them derived from measured gaps. They were 0.91 and 0.93 eV off (root mean square). Half of the valence offsets were within 0.38 eV, but 19 missed by over 1 eV, and the worst by 3.9 eV. Sorted afterwards, those with a face that is said to be made neutral by a partly filled plane, or with a warning of a field, did no better than predicting no change, and those with a gap of over 6 eV were about 1.2 eV off. The work and the dipole are unchecked. About a fifth of the library was added after this comparison: most of its magnets, ordered alloys and semimetals, every crystal of over 24 atoms, and those with Pr, Nd or a noble gas.", "properties": {"valence offset": {"bar": "missed, with a mean error in a change of 0.92 eV, against a bar of 0.35 and 1.76 for predicting no change", "least_change_taken_as_resolved": "0.95 eV"}, "conduction offset": {"bar": "missed, with a mean error in a change of 0.70 eV, against a bar of 0.35 and 1.42 for predicting no change", "least_change_taken_as_resolved": "0.95 eV"}}}, "known_limit": "Our DFT code often warns that a k-mesh, which is shifted off Γ, lacks the crystal's symmetry. For 107 bulk crystals with that warning, the HSE06 gaps were within 0.1 eV of VASP's. Its effect on the slabs is untested.", "warnings": ["Nothing tests how far the two crystals would react in time, or whether this interface could be grown. Other faces, endings or oxygen contents can give very different values."], "caution": "Some of these results are doubtful; see the notes after them.", "substrate": {"formula": "Cu2O", "space_group": "Pn-3m", "lattice_lengths_A": [4.24, 4.24, 4.24], "face": "(110)", "cells_in_the_ending": 1, "outer_planes_before_relaxing": "Cu, Cu₂O₂ at 1.5 Å, Cu₂ at 3.0 Å (the cut goes through a plane of Cu₂, and leaves it partly filled, with Cu)", "on_the_relaxed_bare_face": "each element's outermost atom lies at a depth of 0.0 Å for Cu and 0.2 Å for O", "hse06_gap_eV": 1.95, "r2scan_rvv10_gap_without_spin_orbit_coupling_eV": 0.79, "spin_orbit_coupling_included": true, "bare_ionisation_energy_eV": 5.3, "bare_electron_affinity_eV": 3.34}, "film": {"formula": "GaP", "space_group": "F-43m", "lattice_lengths_A": [5.434, 5.434, 5.434], "face": "(110)", "cells_in_the_ending": 1, "outer_planes_before_relaxing": "GaP, GaP at 1.9 Å", "on_the_relaxed_bare_face": "each element's outermost atom lies at a depth of 0.0 Å for P and 0.7 Å for Ga", "note": "The lattice lengths are the unstrained crystal's, and the bare levels the strained film's.", "hse06_gap_eV": 2.21, "r2scan_rvv10_gap_without_spin_orbit_coupling_eV": 1.79, "spin_orbit_coupling_included": true, "bare_ionisation_energy_eV": 5.61, "bare_electron_affinity_eV": 3.4}, "fit": "4 cells of GaP(110) on 3 of Cu₂O(110), with [1-10] along [1-11], in 76.3 Å² and 224 atoms; the film is strained by −4.5% and −4.5% in the plane and +2.9% along its normal", "values": {"valence_offset_eV": -0.05, "conduction_offset_eV": 0.21, "work_of_separation_J_per_m2": 1.06, "shortest_distance_across_A": 2.15, "interface_dipole_eV": 0.27, "alignment": "between types I and II, as the two valence edges are nearly level"}, "standard_errors": {}, "definitions": {"valence_offset_eV": "The film's valence edge less the substrate's.", "conduction_offset_eV": "The film's conduction edge less the substrate's.", "work_of_separation_J_per_m2": "The energy to part the interface into two relaxed slabs, with the film still strained.", "shortest_distance_across_A": "The shortest distance between an atom of the substrate and one of the film.", "interface_dipole_eV": "How far joining raises the film's levels against the substrate's, from where a common vacuum level puts them."}, "search": ["the learned potential PET-MAD, with D3's dispersion, relaxed 32 placings, and has a work of separation of 1.08 J/m² for this one", "Cu₂O ends, before relaxing and in one cell of its face, in Cu, Cu₂O₂ at 1.5 Å, Cu₂ at 3.0 Å (the cut goes through a plane of Cu₂, and leaves it partly filled, with Cu)", "GaP ends, before relaxing and in one cell of its face, in GaP, GaP at 1.9 Å"], "other_endings": [], "bonding": "shortest distance across 2.15 Å (P–Cu, the film's atom first); contacts within 1.17 times their covalent radii and 0.7 Å of both atoms' shortest: P–Cu 6.6 per nm² at 2.15–2.80 Å, Ga–Cu 5.2 per nm² at 2.53–2.88 Å", "structure": {"cell_A": [[4.24, 5.996, 0.0], [-8.48, 5.996, 0.0], [0.0, 0.0, 56.0]], "symbols": "Cu Cu Cu O O Cu Cu Cu Cu O O Cu Cu Cu Cu O O Cu Cu Cu Cu O O Cu Cu Cu Cu O O Cu Cu Cu Cu O O Cu Cu Cu Cu O O Cu Cu Cu Cu O O Cu Cu Cu Cu O O Cu Cu Cu Cu O O Cu Cu Cu Cu O O Cu Cu Cu Cu O O Cu Cu Cu Cu O O Cu Cu Cu Cu O O Cu Cu Cu Cu O O Cu Cu Cu Cu O O Cu Cu Cu Cu O O Cu Cu Cu Cu O O Cu Cu Cu Cu O O Cu Cu Cu Cu O O Cu Cu Cu Cu O O Cu Cu Cu Cu O O Cu Cu Cu Cu O O Cu Cu Cu Cu O O Cu Ga P Ga P Ga P Ga P Ga P Ga P Ga P Ga P Ga P Ga P Ga P Ga P Ga P Ga P Ga P Ga P Ga P Ga P Ga P Ga P Ga P Ga P Ga P Ga P Ga P Ga P Ga P Ga P Ga P Ga P Ga P Ga P Ga P Ga P Ga P Ga P Ga P Ga P Ga P Ga P", "substrate_atoms": 144, "positions_from_the_learned_potential_A": [[-2.42, 9.0, 6.83], [-5.12, 4.6, 7.65], [-0.88, 7.41, 7.65], [-4.19, 9.0, 7.49], [-1.99, 6.0, 7.52], [-3.1, 6.0, 8.96], [-3.32, 8.99, 9.15], [-1.0, 7.51, 10.51], [-5.24, 4.49, 10.5], [-4.19, 6.0, 10.46], [-2.09, 9.0, 10.53], [-3.18, 8.99, 11.99], [-3.18, 6.0, 11.99], [-5.3, 4.5, 13.48], [-1.06, 7.49, 13.48], [-4.24, 8.99, 13.48], [-2.12, 6.0, 13.48], [-3.18, 6.0, 14.98], [-3.18, 8.99, 14.98], [-1.06, 7.49, 16.48], [-5.3, 4.5, 16.48], [-4.24, 6.0, 16.48], [-2.12, 8.99, 16.48], [-3.18, 8.99, 17.98], [-3.18, 6.0, 17.98], [-5.3, 4.5, 19.48], [-1.06, 7.49, 19.48], [-4.24, 8.99, 19.48], [-2.12, 6.0, 19.48], [-3.18, 6.0, 20.98], [-3.18, 8.99, 20.98], [-1.06, 7.49, 22.48], [-5.3, 4.5, 22.48], [-4.24, 6.0, 22.48], [-2.12, 8.99, 22.48], [-3.18, 8.99, 23.98], [-3.18, 6.0, 23.98], [-5.36, 4.52, 25.42], [-1.14, 7.45, 25.44], [-4.16, 9.02, 25.52], [-2.18, 5.94, 25.5], [-3.29, 5.92, 26.97], [-3.13, 8.97, 27.06], [-1.14, 7.38, 28.39], [-5.46, 4.41, 28.54], [-4.39, 5.94, 28.44], [-2.18, 8.88, 28.6], [1.14, 1.69, 29.26], [1.82, 3.0, 6.83], [-5.12, 10.59, 7.65], [-5.12, 7.41, 7.65], [0.05, 3.0, 7.49], [-6.23, 6.0, 7.52], [-7.34, 6.0, 8.96], [0.92, 3.0, 9.15], [-5.24, 7.51, 10.51], [-5.24, 10.48, 10.5], [-8.43, 6.0, 10.46], [-6.33, 9.0, 10.53], [1.06, 3.0, 11.99], [-7.42, 6.0, 11.99], [3.18, 4.5, 13.48], [-5.3, 7.49, 13.48], [-0.0, 3.0, 13.48], [-6.36, 6.0, 13.48], [-7.42, 6.0, 14.98], [1.06, 3.0, 14.98], [-5.3, 7.49, 16.48], [3.18, 4.5, 16.48], [0.0, 0.0, 16.48], [2.12, 3.0, 16.48], [1.06, 3.0, 17.98], [-7.42, 6.0, 17.98], [3.18, 4.5, 19.48], [-5.3, 7.49, 19.48], [-0.0, 3.0, 19.48], [-6.36, 6.0, 19.48], [-7.42, 6.0, 20.98], [1.06, 3.0, 20.98], [-5.3, 7.49, 22.48], [3.18, 4.5, 22.48], [0.0, 0.0, 22.48], [2.12, 3.0, 22.48], [1.06, 3.0, 23.98], [-7.42, 6.0, 23.98], [-5.22, 10.51, 25.43], [-5.25, 7.53, 25.49], [0.02, 3.0, 25.48], [-6.36, 6.06, 25.47], [-7.48, 6.07, 26.93], [1.17, 3.12, 26.92], [-5.12, 7.64, 28.2], [3.26, 4.67, 28.85], [0.05, 0.21, 28.47], [-6.24, 9.15, 28.38], [1.3, 6.2, 29.49], [-2.42, 3.0, 6.83], [-0.88, 4.6, 7.65], [-0.88, 1.41, 7.65], [-4.19, 3.0, 7.49], [2.24, 6.0, 7.52], [1.14, 6.0, 8.96], [-3.32, 3.0, 9.15], [-1.0, 1.52, 10.51], [-1.0, 4.49, 10.5], [0.05, 6.0, 10.46], [-2.09, 3.0, 10.53], [-3.18, 3.0, 11.99], [1.06, 6.0, 11.99], [-1.06, 4.5, 13.48], [-1.06, 1.5, 13.48], [-4.24, 3.0, 13.48], [2.12, 6.0, 13.48], [1.06, 6.0, 14.98], [-3.18, 3.0, 14.98], [-1.06, 1.5, 16.48], [-1.06, 4.5, 16.48], [-0.0, 6.0, 16.48], [-2.12, 3.0, 16.48], [-3.18, 3.0, 17.98], [1.06, 6.0, 17.98], [-1.06, 4.5, 19.48], [-1.06, 1.5, 19.48], [-4.24, 3.0, 19.48], [2.12, 6.0, 19.48], [1.06, 6.0, 20.98], [-3.18, 3.0, 20.98], [-1.06, 1.5, 22.48], [-1.06, 4.5, 22.48], [-0.0, 6.0, 22.48], [-2.12, 3.0, 22.48], [-3.18, 3.0, 23.98], [1.06, 6.0, 23.98], [-1.1, 4.46, 25.44], [-1.02, 1.5, 25.43], [-0.14, 8.98, 25.35], [2.18, 5.99, 25.42], [0.97, 5.92, 26.81], [-3.33, 2.9, 26.84], [-1.22, 1.51, 28.35], [-1.23, 4.32, 28.19], [-0.14, 5.81, 28.23], [-2.37, 2.9, 28.35], [-3.19, 5.2, 29.67], [-1.13, 7.97, 48.52], [-3.14, 7.15, 49.17], [-3.99, 7.75, 47.03], [0.19, 7.04, 46.9], [-0.83, 7.76, 44.93], [-3.01, 7.05, 44.99], [-3.99, 7.75, 42.99], [0.2, 7.03, 42.99], [-0.81, 7.75, 41.01], [-2.98, 7.03, 41.01], [-3.99, 7.75, 39.03], [0.2, 7.03, 39.03], [-0.81, 7.75, 37.06], [-2.98, 7.03, 37.06], [-4.01, 7.78, 35.11], [0.22, 7.02, 35.1], [-0.78, 7.76, 33.16], [-2.96, 7.02, 33.17], [-4.19, 7.89, 31.46], [-0.08, 7.27, 30.96], [3.11, 4.98, 48.52], [1.1, 4.15, 49.17], [0.25, 4.75, 47.03], [-4.05, 10.04, 46.9], [-5.07, 10.76, 44.93], [1.23, 4.05, 44.99], [0.25, 4.75, 42.99], [-4.04, 10.03, 42.99], [-5.05, 10.74, 41.01], [1.26, 4.04, 41.01], [0.25, 4.75, 39.03], [-4.04, 10.03, 39.03], [-5.05, 10.74, 37.06], [1.26, 4.04, 37.06], [0.26, 4.74, 35.09], [-4.06, 10.06, 35.05], [-5.0, 10.75, 33.01], [1.29, 4.04, 33.11], [0.05, 5.03, 31.47], [-4.15, 10.07, 30.9], [-3.25, 4.98, 48.52], [-5.26, 4.15, 49.17], [-6.11, 4.75, 47.03], [-1.93, 4.04, 46.9], [-2.95, 4.76, 44.93], [-5.13, 4.05, 44.99], [-6.11, 4.75, 42.99], [-1.92, 4.04, 42.99], [-2.93, 4.75, 41.01], [-5.1, 4.04, 41.01], [-6.11, 4.75, 39.03], [-1.92, 4.04, 39.03], [-2.93, 4.75, 37.06], [-5.1, 4.04, 37.06], [-6.12, 4.76, 35.09], [-1.91, 4.02, 35.1], [-2.93, 4.72, 33.13], [-5.11, 4.04, 33.1], [-6.24, 4.77, 31.2], [-1.99, 4.12, 31.09], [0.99, 1.98, 48.52], [-1.02, 1.15, 49.17], [-1.87, 1.75, 47.03], [-6.17, 7.04, 46.9], [-7.19, 7.76, 44.93], [-0.89, 1.05, 44.99], [-1.87, 1.75, 42.99], [-6.16, 7.03, 42.99], [-7.17, 7.75, 41.01], [-0.86, 1.04, 41.01], [-1.87, 1.75, 39.03], [-6.16, 7.03, 39.03], [-7.17, 7.75, 37.06], [-0.86, 1.04, 37.06], [-1.85, 1.74, 35.07], [-6.19, 7.05, 35.07], [-7.21, 7.73, 33.08], [-0.92, 1.05, 33.04], [-2.04, 1.81, 31.14], [-6.26, 7.05, 31.06]], "relaxed_positions_A": [[-2.42, 9.0, 6.83], [-5.12, 4.6, 7.65], [-0.88, 7.41, 7.65], [-4.19, 9.0, 7.49], [-1.99, 6.0, 7.52], [-3.1, 6.0, 8.96], [-3.32, 8.99, 9.15], [-1.0, 7.51, 10.51], [-5.24, 4.49, 10.5], [-4.19, 6.0, 10.46], [-2.09, 9.0, 10.53], [-3.18, 8.99, 11.99], [-3.18, 6.0, 11.99], [-5.3, 4.5, 13.48], [-1.06, 7.49, 13.48], [-4.24, 8.99, 13.48], [-2.12, 6.0, 13.48], [-3.18, 6.0, 14.98], [-3.18, 8.99, 14.98], [-1.06, 7.49, 16.48], [-5.3, 4.5, 16.48], [-4.24, 6.0, 16.48], [-2.12, 8.99, 16.48], [-3.18, 8.99, 17.98], [-3.18, 6.0, 17.98], [-5.3, 4.5, 19.48], [-1.06, 7.49, 19.48], [-4.24, 8.99, 19.48], [-2.12, 6.0, 19.48], [-3.18, 6.0, 20.98], [-3.18, 8.99, 20.98], [-1.06, 7.49, 22.48], [-5.3, 4.5, 22.48], [-4.24, 6.0, 22.48], [-2.12, 8.99, 22.48], [-3.18, 8.99, 23.98], [-3.18, 6.0, 23.98], [-5.36, 4.51, 25.44], [-1.14, 7.45, 25.47], [-4.15, 9.0, 25.54], [-2.21, 5.95, 25.52], [-3.32, 5.93, 27.0], [-3.14, 8.96, 27.09], [-1.19, 7.36, 28.36], [-5.49, 4.4, 28.58], [-4.45, 5.93, 28.47], [-2.2, 8.87, 28.64], [1.11, 1.78, 29.35], [1.82, 3.0, 6.83], [-5.12, 10.59, 7.65], [-5.12, 7.41, 7.65], [0.05, 3.0, 7.49], [-6.23, 6.0, 7.52], [-7.34, 6.0, 8.96], [0.92, 3.0, 9.15], [-5.24, 7.51, 10.51], [-5.24, 10.48, 10.5], [-8.43, 6.0, 10.46], [-6.33, 9.0, 10.53], [1.06, 3.0, 11.99], [-7.42, 6.0, 11.99], [3.18, 4.5, 13.48], [-5.3, 7.49, 13.48], [0.0, 3.0, 13.48], [-6.36, 6.0, 13.48], [-7.42, 6.0, 14.98], [1.06, 3.0, 14.98], [-5.3, 7.49, 16.48], [3.18, 4.5, 16.48], [0.0, 0.0, 16.48], [2.12, 3.0, 16.48], [1.06, 3.0, 17.98], [-7.42, 6.0, 17.98], [3.18, 4.5, 19.48], [-5.3, 7.49, 19.48], [0.0, 3.0, 19.48], [-6.36, 6.0, 19.48], [-7.42, 6.0, 20.98], [1.06, 3.0, 20.98], [-5.3, 7.49, 22.48], [3.18, 4.5, 22.48], [0.0, 0.0, 22.48], [2.12, 3.0, 22.48], [1.06, 3.0, 23.98], [-7.42, 6.0, 23.98], [-5.22, 10.49, 25.46], [-5.26, 7.53, 25.51], [-0.01, 3.01, 25.46], [-6.36, 6.05, 25.48], [-7.48, 6.11, 26.94], [1.14, 3.11, 26.9], [-5.17, 7.64, 28.2], [3.23, 4.7, 28.71], [0.07, 0.24, 28.5], [-6.26, 9.16, 28.36], [1.31, 6.15, 29.5], [-2.42, 3.0, 6.83], [-0.88, 4.6, 7.65], [-0.88, 1.41, 7.65], [-4.19, 3.0, 7.49], [2.24, 6.0, 7.52], [1.14, 6.0, 8.96], [-3.32, 3.0, 9.15], [-1.0, 1.52, 10.51], [-1.0, 4.49, 10.5], [0.05, 6.0, 10.46], [-2.09, 3.0, 10.53], [-3.18, 3.0, 11.99], [1.06, 6.0, 11.99], [-1.06, 4.5, 13.48], [-1.06, 1.5, 13.48], [-4.24, 3.0, 13.48], [2.12, 6.0, 13.48], [1.06, 6.0, 14.98], [-3.18, 3.0, 14.98], [-1.06, 1.5, 16.48], [-1.06, 4.5, 16.48], [0.0, 6.0, 16.48], [-2.12, 3.0, 16.48], [-3.18, 3.0, 17.98], [1.06, 6.0, 17.98], [-1.06, 4.5, 19.48], [-1.06, 1.5, 19.48], [-4.24, 3.0, 19.48], [2.12, 6.0, 19.48], [1.06, 6.0, 20.98], [-3.18, 3.0, 20.98], [-1.06, 1.5, 22.48], [-1.06, 4.5, 22.48], [0.0, 6.0, 22.48], [-2.12, 3.0, 22.48], [-3.18, 3.0, 23.98], [1.06, 6.0, 23.98], [-1.12, 4.48, 25.44], [-1.04, 1.5, 25.42], [-0.12, 8.98, 25.37], [2.18, 5.98, 25.42], [0.98, 5.91, 26.81], [-3.33, 2.89, 26.87], [-1.21, 1.51, 28.4], [-1.24, 4.32, 28.2], [-0.16, 5.8, 28.23], [-2.37, 2.88, 28.39], [-3.21, 5.22, 29.67], [-1.1, 7.97, 48.56], [-3.12, 7.14, 49.2], [-3.96, 7.74, 47.06], [0.22, 7.03, 46.93], [-0.8, 7.76, 44.96], [-2.98, 7.05, 45.02], [-3.97, 7.74, 43.02], [0.22, 7.03, 43.02], [-0.79, 7.74, 41.04], [-2.96, 7.03, 41.04], [-3.97, 7.74, 39.06], [0.22, 7.03, 39.06], [-0.79, 7.74, 37.09], [-2.96, 7.03, 37.09], [-3.98, 7.77, 35.12], [0.24, 7.02, 35.13], [-0.73, 7.74, 33.16], [-2.93, 7.02, 33.17], [-4.17, 7.9, 31.43], [-0.07, 7.28, 30.92], [3.14, 4.97, 48.56], [1.12, 4.15, 49.2], [0.28, 4.74, 47.06], [-4.02, 10.03, 46.93], [-5.04, 10.75, 44.96], [1.26, 4.05, 45.02], [0.27, 4.74, 43.02], [-4.02, 10.03, 43.02], [-5.03, 10.74, 41.04], [1.28, 4.03, 41.04], [0.27, 4.74, 39.06], [-4.02, 10.03, 39.06], [-5.03, 10.74, 37.09], [1.28, 4.03, 37.09], [0.28, 4.73, 35.11], [-4.04, 10.06, 35.07], [-4.97, 10.73, 33.0], [1.31, 4.04, 33.12], [0.06, 5.03, 31.47], [-4.16, 10.09, 30.88], [-3.22, 4.97, 48.56], [-5.24, 4.15, 49.2], [-6.08, 4.74, 47.06], [-1.9, 4.04, 46.93], [-2.92, 4.76, 44.96], [-5.1, 4.05, 45.02], [-6.09, 4.74, 43.02], [-1.9, 4.03, 43.02], [-2.91, 4.74, 41.04], [-5.08, 4.03, 41.04], [-6.09, 4.74, 39.06], [-1.9, 4.03, 39.06], [-2.91, 4.74, 37.09], [-5.08, 4.03, 37.09], [-6.1, 4.74, 35.1], [-1.9, 4.02, 35.12], [-2.92, 4.72, 33.16], [-5.11, 4.03, 33.09], [-6.22, 4.75, 31.14], [-1.99, 4.16, 31.09], [1.02, 1.97, 48.56], [-1.0, 1.15, 49.2], [-1.84, 1.75, 47.06], [-6.14, 7.03, 46.93], [-7.16, 7.76, 44.96], [-0.86, 1.05, 45.02], [-1.85, 1.75, 43.02], [-6.14, 7.03, 43.02], [-7.15, 7.74, 41.04], [-0.84, 1.03, 41.04], [-1.85, 1.75, 39.06], [-6.14, 7.03, 39.06], [-7.15, 7.74, 37.09], [-0.84, 1.03, 37.09], [-1.82, 1.73, 35.09], [-6.16, 7.04, 35.09], [-7.18, 7.72, 33.09], [-0.9, 1.05, 33.04], [-2.04, 1.85, 31.14], [-6.24, 7.05, 31.07]], "largest_force_eV_per_A": 0.034}, "notes_on_the_results": {"warnings": ["Cu₂O's bare levels, and so the dipole, are those of its partly filled plane, and may be far from a real surface's. So may the line-up, where the crystals hardly bond.", "The joined cell has rearranged, moving an atom of Cu in Cu₂O by 1.9 Å, and another search could end elsewhere.", "Alone, the slab of Cu₂O has rearranged, moving an atom of Cu by 2.1 Å. Its bare levels are that slab's, and the work is measured against it."]}, "run_times": ["structure search with the learned potential PET-MAD and D3 (224 atoms): 402 s on 16 vCPUs (AMD EPYC).", "r²SCAN+rVV10 potentials and edges of a bulk crystal in our DFT code, 2 runs (2 to 6 atoms): 3 to 6 s each on 16 vCPUs (AMD EPYC).", "HSE06 band edges of a bulk crystal in our DFT code, 2 runs (2 to 6 atoms): 8 to 9 s each on 16 vCPUs (AMD EPYC, Intel Xeon).", "r²SCAN+rVV10 relaxation of a slab in our DFT code, 3 runs (80 to 224 atoms): 64 to 729 s each on 16 vCPUs (AMD EPYC, Intel Xeon).", "r²SCAN+rVV10 single point of a slab in our DFT code, 3 runs (80 to 224 atoms): 33 to 564 s each on 16 vCPUs (AMD EPYC)."]}